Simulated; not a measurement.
{"formula": "FrF2", "space_group": "I4/mmm", "property": "effective masses", "method": {"name": "r²SCAN without spin–orbit coupling or phonons, as the bare bands' conductivity masses, averaged over each edge's carriers at 300 K", "program": "The DFT code and BoltzTraP2 26.3.1"}, "notes": ["A carrier's mass is the harmonic mean over directions.", "The distance to the next band is the least at one k-point, among the states within 0.1 eV of the edge.", "The masses are averaged over magnetic domains.", "Spin–orbit coupling on its heavy atoms can change the masses markedly.", "The moments are held in their order, which a real crystal may have lost at 300 K. Another order, even of nearly the same energy, can halve or double a heavy mass.", "Values are capped at 50 mₑ. A heavier mass is only rough, and the interpolation's noise can make it far too light.", "The remaining notes are on the crystal's structure and ground state.", "Nearly all the compounds of Fr from which the hull is built are copies of like elements' compounds, so a missing competing phase is likelier than usual.", "Where the moments lie on non-metals, the gap in r²SCAN can be far narrower than a hybrid functional's.", "With spin–orbit coupling a gap in r²SCAN is usually too narrow, so it needn't be nearer the real one than the gap without.", "r²SCAN can choose the wrong magnetic order, or give one to a crystal that really has none."], "caution": "Some of these results are doubtful; see the notes after them.", "structure": {"cell": {"a": 4.302, "c": 7.991}, "sites": [["Fr", "2a", 0, 0, 0], ["F", "4e", 0, 0, 0.377]], "relaxed_in": "r²SCAN", "starting_structure": "a guess, made by putting other elements into another crystal's structure, with its cell estimated from like compounds, by learned potentials and a fit to DFT's volumes"}, "values": {"electron_mass_mₑ": "over 50", "electron_masses_by_direction_mₑ": {"in the ab plane": "over 50", "along c": 30}, "electron_density_of_states_mass_mₑ": 27, "effective_density_of_conduction_states_at_300_K_per_cm3": 3.5e+21, "distance_to_the_next_conduction_band_of_its_spin_eV": 4.74, "hole_mass_mₑ": 13, "hole_masses_by_direction_mₑ": {"in the ab plane": 20, "along c": 7.7}, "hole_density_of_states_mass_mₑ": 12, "effective_density_of_valence_states_at_300_K_per_cm3": 1.1e+21, "distance_to_the_next_valence_band_of_its_spin_eV": 0.0}, "ground_state": {"method": "r²SCAN", "program": "dft", "energy_above_hull_meV_per_atom": 0, "magnetic_order": "antiferromagnetic"}, "notes_on_the_results": {"notes": ["Electrons: 110 mₑ in the ab plane and 30.4 along c, with a harmonic mean of 58. Their density-of-states mass, with all bands and valleys, is 27.0 mₑ. At the edge's own wavevector, the next band of its spin lies 5.78 eV higher. Among the states within 0.1 eV of the edge, that vertical distance falls to about 4.74 eV.", "The gap of these bands, 2.46 eV, is well under HSE06's, 4.24, so their edges may be other states than the real ones, or have other shapes.", "The magnetic cell is twice as large as the crystal's primitive cell. That folds the bands, so the next band can be the same one, brought from another wavevector."], "on_the_method": {"known_error": "We have no test on magnets or on bands as narrow as its electrons' and holes', whose masses depend strongly on the functional, and whose real carriers often hop as small polarons."}}, "run_times": {"this_property": ["r²SCAN single point with band energies, 4 runs (6 atoms, 300 k-points, spin-polarised): from 30 s (bands at 116 k-points) to 41 s (bands at 320 k-points) on 16 vCPUs (Intel Xeon), summing to 2.4 min.", "BoltzTraP2, band interpolation and Boltzmann transport (6 atoms, 10 bands, 385 irreducible k-points): 9 s on 4 vCPUs (AMD EPYC).", "Together these used 38 vCPU-minutes."]}}